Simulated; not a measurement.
{"material": "I4/mmm Ba₂ZrS₄(001) on P4₂/nmc ZrO₂(001)", "family": "junctions of semiconductors and insulators", "design": {"substrate": "ZrO2 P4_2/nmc", "film": "Ba2ZrS4", "fit": 1}, "method": "One abrupt interface between two stoichiometric slabs in vacuum, at 0 K, with the film strained to the substrate. Indices are on the axes of each space group's standard setting. Each crystal was relaxed beforehand in r²SCAN+rVV10 in VASP. The learned potential PET-MAD ranked its faces and endings, and with D3 chose the arrangement, and but for magnetic metals and some other magnets set the film's thinning and inner displacements and each slab's far face, which DFT holds as they are. r²SCAN+rVV10 in our DFT code (PAW, 480 eV, dipole correction) relaxed up to 6 Å on each side of the interface, and the same atoms of each slab alone, for up to three pairs of endings. The values are those of the pair with the highest work of separation less the cost of its two cuts, which is the potential's less what the bare slabs gain in DFT. Band edges are those of the unstrained bulk crystals in HSE06, plus any spin–orbit shift from r²SCAN in VASP, lined up by the atoms' potentials in each slab's middle, and followed to the interface along any field there.", "check_against_measurements": {"summary": "The valence offsets were compared with published measurements on 103 pairs, whatever face was measured, and the conduction offsets on 40, many of them derived from measured gaps. They were 0.91 and 0.93 eV off (root mean square). Half of the valence offsets were within 0.38 eV, but 19 missed by over 1 eV, and the worst by 3.9 eV. Sorted afterwards, those with a face that is said to be made neutral by a partly filled plane, or with a warning of a field, did no better than predicting no change, and those with a gap of over 6 eV were about 1.2 eV off. The work and the dipole are unchecked. About a fifth of the library was added after this comparison: most of its magnets, ordered alloys and semimetals, every crystal of over 24 atoms, and those with Pr, Nd or a noble gas.", "properties": {"valence offset": {"bar": "missed, with a mean error in a change of 0.92 eV, against a bar of 0.35 and 1.76 for predicting no change", "least_change_taken_as_resolved": "0.95 eV"}, "conduction offset": {"bar": "missed, with a mean error in a change of 0.70 eV, against a bar of 0.35 and 1.42 for predicting no change", "least_change_taken_as_resolved": "0.95 eV"}}}, "known_limit": "Our DFT code often warns that a k-mesh, which is shifted off Γ, lacks the crystal's symmetry. For 107 bulk crystals with that warning, the HSE06 gaps were within 0.1 eV of VASP's. Its effect on the slabs is untested.", "warnings": ["Nothing tests how far the two crystals would react in time, or whether this interface could be grown. Other faces, endings or oxygen contents can give very different values."], "substrate": {"formula": "ZrO2", "space_group": "P4_2/nmc", "lattice_lengths_A": [3.596, 3.596, 5.201], "face": "(001)", "cells_in_the_ending": 1, "outer_planes_before_relaxing": "O, Zr at 1.0 Å, O at 2.1 Å, O at 2.6 Å", "on_the_relaxed_bare_face": "each element's outermost atom lies at a depth of 0.0 Å for O and 0.9 Å for Zr", "hse06_gap_eV": 5.69, "r2scan_rvv10_gap_without_spin_orbit_coupling_eV": 4.58, "spin_orbit_coupling_included": true, "bare_ionisation_energy_eV": 8.9, "bare_electron_affinity_eV": 3.21}, "film": {"formula": "Ba2ZrS4", "space_group": "I4/mmm", "lattice_lengths_A": [4.958, 4.958, 15.764], "face": "(001)", "cells_in_the_ending": 1, "outer_planes_before_relaxing": "S, Ba at 0.3 Å, ZrS₂ at 2.6 Å", "on_the_relaxed_bare_face": "each element's outermost atom lies at a depth of 0.0 Å for S, 0.5 Å for Ba and 2.5 Å for Zr", "note": "The lattice lengths are the unstrained crystal's, and the bare levels the strained film's.", "hse06_gap_eV": 1.36, "r2scan_rvv10_gap_without_spin_orbit_coupling_eV": 0.9, "spin_orbit_coupling_included": true, "bare_ionisation_energy_eV": 5.04, "bare_electron_affinity_eV": 3.68}, "fit": "1 cell of Ba₂ZrS₄(001) on 2 of ZrO₂(001), with [100] along [110], in 25.9 Å² and 63 atoms; the film is strained by +2.6% and +2.6% in the plane and −1.1% along its normal", "values": {"valence_offset_eV": 2.19, "conduction_offset_eV": -2.14, "work_of_separation_J_per_m2": 0.87, "shortest_distance_across_A": 2.67, "interface_dipole_eV": -1.67, "alignment": "straddling (type I), with the lower conduction edge in Ba₂ZrS₄ and the higher valence edge in Ba₂ZrS₄"}, "standard_errors": {}, "definitions": {"valence_offset_eV": "The film's valence edge less the substrate's.", "conduction_offset_eV": "The film's conduction edge less the substrate's.", "work_of_separation_J_per_m2": "The energy to part the interface into two relaxed slabs, with the film still strained.", "shortest_distance_across_A": "The shortest distance between an atom of the substrate and one of the film.", "interface_dipole_eV": "How far joining raises the film's levels against the substrate's, from where a common vacuum level puts them."}, "search": ["the learned potential PET-MAD, with D3's dispersion, relaxed 32 placings, and has a work of separation of 0.92 J/m² for this one", "ZrO₂ ends, before relaxing and in one cell of its face, in O, Zr at 1.0 Å, O at 2.1 Å, O at 2.6 Å", "Ba₂ZrS₄ ends, before relaxing and in one cell of its face, in S, Ba at 0.3 Å, ZrS₂ at 2.6 Å"], "other_endings": [], "bonding": "shortest distance across 2.67 Å (S–Zr, the film's atom first); contacts within 1.17 times their covalent radii and 0.7 Å of both atoms' shortest: S–Zr 3.9 per nm² at 2.67 Å, Ba–O 7.7 per nm² at 2.82–2.92 Å", "structure": {"cell_A": [[3.596, 3.596, 0.0], [-3.596, 3.596, 0.0], [0.0, 0.0, 53.76]], "symbols": "O Zr O O Zr O O Zr O O Zr O O Zr O O Zr O O Zr O O Zr O O Zr O O Zr O O Zr O O Zr O O Zr O O Zr O S Ba Zr S S Ba S S Ba Zr S S Ba S S Ba Zr S S Ba S", "substrate_atoms": 42, "positions_from_the_learned_potential_A": [[-1.82, 3.6, 6.65], [1.78, 1.8, 7.59], [-0.02, 1.81, 8.53], [-1.81, 3.6, 9.26], [3.58, 3.6, 10.23], [-0.01, 1.8, 11.24], [-1.8, 3.6, 11.84], [1.8, 1.8, 12.85], [-0.0, 1.8, 13.89], [-1.8, 3.6, 14.41], [0.0, 0.0, 15.45], [-0.0, 1.8, 16.49], [-1.8, 3.6, 17.01], [1.8, 1.8, 18.05], [0.02, 1.78, 19.05], [-1.81, 3.55, 19.69], [-0.0, 7.19, 20.66], [-0.04, 1.82, 21.57], [-2.2, 3.4, 22.56], [1.48, 1.83, 23.12], [-0.11, 1.82, 24.35], [1.78, 3.6, 6.65], [1.78, 5.4, 7.59], [-0.02, 5.4, 8.53], [1.78, 3.6, 9.26], [-0.02, 3.6, 10.23], [-0.01, 5.4, 11.24], [1.8, 3.6, 11.84], [1.8, 5.39, 12.85], [-0.0, 5.39, 13.89], [1.8, 3.6, 14.41], [-0.0, 3.6, 15.45], [-0.0, 5.39, 16.49], [1.8, 3.6, 17.01], [1.8, 5.39, 18.05], [-0.02, 5.43, 19.08], [1.77, 3.68, 19.7], [-0.01, 3.66, 20.68], [-0.58, 5.43, 21.56], [1.37, 3.85, 22.57], [1.45, 5.43, 23.8], [-0.57, 5.43, 24.38], [1.39, 5.44, 47.11], [1.42, 1.86, 46.65], [1.41, 5.46, 44.61], [3.2, 3.65, 44.57], [-0.39, 3.65, 44.57], [1.4, 1.86, 42.39], [1.4, 5.45, 42.01], [1.4, 1.86, 39.33], [1.41, 5.45, 38.96], [1.4, 1.86, 36.78], [-0.39, 3.66, 36.78], [3.2, 3.66, 36.78], [1.4, 5.45, 34.59], [1.4, 1.85, 34.22], [1.4, 5.45, 31.54], [1.41, 1.86, 31.17], [1.39, 5.45, 29.0], [3.19, 3.65, 29.0], [-0.4, 3.66, 28.99], [1.33, 1.86, 26.75], [1.45, 5.45, 26.49]], "relaxed_positions_A": [[-1.82, 3.6, 6.65], [1.78, 1.8, 7.59], [-0.02, 1.81, 8.53], [-1.81, 3.6, 9.26], [3.58, 3.6, 10.23], [-0.01, 1.8, 11.24], [-1.8, 3.6, 11.84], [1.8, 1.8, 12.85], [0.0, 1.8, 13.89], [-1.8, 3.6, 14.41], [0.0, 0.0, 15.45], [0.0, 1.8, 16.49], [-1.8, 3.6, 17.01], [1.8, 1.8, 18.05], [0.02, 1.78, 19.04], [-1.81, 3.54, 19.69], [-0.01, 7.19, 20.66], [-0.03, 1.82, 21.56], [-2.19, 3.4, 22.55], [1.48, 1.83, 23.12], [-0.11, 1.82, 24.34], [1.78, 3.6, 6.65], [1.78, 5.4, 7.59], [-0.02, 5.4, 8.53], [1.78, 3.6, 9.26], [-0.02, 3.6, 10.23], [-0.01, 5.4, 11.24], [1.8, 3.6, 11.84], [1.8, 5.39, 12.85], [0.0, 5.39, 13.89], [1.8, 3.6, 14.41], [0.0, 3.6, 15.45], [0.0, 5.39, 16.49], [1.8, 3.6, 17.01], [1.8, 5.39, 18.05], [-0.02, 5.42, 19.08], [1.76, 3.68, 19.69], [-0.01, 3.66, 20.69], [-0.59, 5.43, 21.56], [1.38, 3.85, 22.57], [1.45, 5.43, 23.81], [-0.57, 5.43, 24.36], [1.4, 5.44, 47.12], [1.43, 1.86, 46.65], [1.42, 5.45, 44.61], [3.21, 3.65, 44.58], [-0.38, 3.65, 44.58], [1.41, 1.86, 42.39], [1.41, 5.45, 42.02], [1.41, 1.85, 39.34], [1.41, 5.45, 38.96], [1.41, 1.86, 36.78], [-0.39, 3.65, 36.78], [3.21, 3.66, 36.78], [1.41, 5.45, 34.6], [1.41, 1.85, 34.23], [1.41, 5.45, 31.54], [1.41, 1.86, 31.17], [1.4, 5.45, 29.02], [3.2, 3.65, 29.0], [-0.4, 3.66, 29.0], [1.34, 1.85, 26.75], [1.46, 5.45, 26.48]], "largest_force_eV_per_A": 0.025}, "notes_on_the_results": {"warnings": ["In the slab of Ba₂ZrS₄, the elements' potentials have shifted from the bulk's by amounts that differ by 0.27 eV, and their mean places its edges."]}, "run_times": ["structure search with the learned potential PET-MAD and D3 (63 atoms): 171 s on 16 vCPUs (AMD EPYC).", "r²SCAN+rVV10 potentials and edges of a bulk crystal in our DFT code, 2 runs (6 to 7 atoms): 4 to 7 s each on 16 vCPUs (AMD EPYC).", "HSE06 band edges of a bulk crystal in our DFT code, 2 runs (6 to 7 atoms): 6 to 10 s each on 16 vCPUs (AMD EPYC).", "r²SCAN+rVV10 relaxation of a slab in our DFT code, 3 runs (21 to 63 atoms): 18 to 110 s each on 16 vCPUs (AMD EPYC).", "r²SCAN+rVV10 single point of a slab in our DFT code, 3 runs (21 to 63 atoms): 15 to 54 s each on 16 vCPUs (AMD EPYC)."]}